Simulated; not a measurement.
{"material": "P6₃/mmc Ti₂AlC(0001) on P-4m2 Ga₂AsP(112) [zincblende (110)]", "family": "metals on semiconductors and insulators", "design": {"substrate": "Ga2AsP", "film": "Ti2AlC", "fit": 1}, "method": "One abrupt interface between two stoichiometric slabs in vacuum, at 0 K, with the film strained to the substrate. Indices are on the axes of each space group's standard setting. Each crystal was relaxed beforehand in r²SCAN+rVV10 in VASP. The learned potential PET-MAD ranked its faces and endings, and with D3 chose the arrangement, and but for magnetic metals and some other magnets set the film's thinning and inner displacements and each slab's far face, which DFT holds as they are. r²SCAN+rVV10 in our DFT code (PAW, 480 eV, dipole correction) relaxed up to 6 Å on each side of the interface, and the same atoms of each slab alone, for up to three pairs of endings. The values are those of the pair with the highest work of separation less the cost of its two cuts, which is the potential's less what the bare slabs gain in DFT. Band edges are those of the unstrained bulk crystals in HSE06, plus any spin–orbit shift from r²SCAN in VASP, lined up by the atoms' potentials in each slab's middle, and followed to the interface along any field there.", "check_against_measurements": {"summary": "The barriers were compared with published measurements on 249 pairs, whatever face was measured and with a pair's two barriers related by its measured gap, and were 0.45 eV off for electrons and 0.53 for holes (root mean square), with the largest misses on wide gaps. Their differences between two substrates under one metal beat predicting none, though for electrons only narrowly without the gaps of over 5 eV, but those between two metals on one substrate didn't: they were 0.44 eV off against 0.38, though 70% of those measured at 0.2 eV or more had the right sign. The works were compared with those of 62 pairs, mostly from liquid drops on ceramics or glass and then raised by 28% (the median by which the solid metals' calculated surface energies exceed their liquids' measured surface tensions), and were 0.76 J/m² too high on average, most of all on nitrides, SiC and diamond, and their differences were worse than predicting none (1.04 against 0.54 J/m²). The dipole is unchecked. Where two metals' barriers were calculated to differ by 0.65 eV or more, the measured difference was typically a third of that, so a ranking of metals is the calculation's, and may not hold in real contacts. The 25 electron barriers that were calculated at 0.6 eV or less, with 1.5 eV or more for holes, were 0.5 eV too low on average. About a fifth of the library was added after this comparison: most of its magnets, ordered alloys and semimetals, every crystal of over 24 atoms, and those with Pr, Nd or a noble gas. Eleven electron barriers with those metals, seven of them Cr's, were then 0.77 eV off, or 0.43 without Cr on BN, which was 2.2 eV too low. Three more were stopped unfinished.", "properties": {"electron barrier": {"bar": "missed, with an error in a change of substrate of 0.63 eV, against a bar of 0.40 and 1.31 for predicting no change", "least_change_taken_as_resolved": "0.65 eV"}, "hole barrier": {"bar": "missed, with an error in a change of substrate of 0.80 eV, against a bar of 0.40 and 1.71 for predicting no change", "least_change_taken_as_resolved": "0.8 eV"}}, "failed": {"a barrier's change between two metals on one substrate": "an error of 0.44 eV, against a bar of 0.40 and 0.38 for predicting no change", "work of separation": "an error in a change of 1.04 J/m², against a bar of 0.45 and 0.54 for predicting no change"}}, "known_limit": "Against measurements of liquid metals on crystals with a gap, this method's works of separation did worse than predicting no change. They are those of ideal, clean faces, and can be many times the measured ones, above all on diamond, SiC and nitrides.", "warnings": ["Ga₂AsP is a small ordered cell, which stands for a crystal whose mixed atoms are usually disordered. Its gap and band edges may differ from a random one's by a few tenths of an eV.", "Nothing tests how far the two crystals would react in time, or whether this interface could be grown. Other faces, endings or oxygen contents can give very different values."], "caution": "Some of these results are doubtful; see the notes after them.", "substrate": {"formula": "Ga2AsP", "space_group": "P-4m2", "lattice_lengths_A": [3.912, 3.912, 5.561], "face": "(112)", "cells_in_the_ending": 1, "outer_planes_before_relaxing": "Ga₂AsP, Ga₂AsP at 2.0 Å", "on_the_relaxed_bare_face": "each element's outermost atom lies at a depth of 0.0 Å for As, 0.1 Å for P and 0.7 Å for Ga", "hse06_gap_eV": 1.76, "r2scan_rvv10_gap_without_spin_orbit_coupling_eV": 1.45, "spin_orbit_coupling_included": true, "bare_ionisation_energy_eV": 5.39, "bare_electron_affinity_eV": 3.63}, "film": {"formula": "Ti2AlC", "space_group": "P6_3/mmc", "lattice_lengths_A": [3.052, 3.052, 13.682], "face": "(0001)", "cells_in_the_ending": 1, "outer_planes_before_relaxing": "Ti, C at 1.1 Å, Ti at 2.3 Å", "on_the_relaxed_bare_face": "each element's outermost atom lies at a depth of 0.0 Å for Ti, 1.1 Å for C and 4.6 Å for Al", "note": "The lattice lengths are the unstrained crystal's, and the bare levels the strained film's.", "bare_work_function_eV": 4.8}, "fit": "11 cells of Ti₂AlC(0001) on 2 of Ga₂AsP(112), with [5-4-10] along [11-1], in 86.8 Å² and 184 atoms; the film is strained by +2.1% and −4.2% in the plane and +0.7% along its normal", "values": {"electron_barrier_eV": 0.86, "hole_barrier_eV": 0.9, "work_of_separation_J_per_m2": 3.27, "shortest_distance_across_A": 2.41, "interface_dipole_eV": 0.3}, "standard_errors": {}, "definitions": {"electron_barrier_eV": "The substrate's conduction edge less the Fermi level.", "hole_barrier_eV": "The Fermi level less the substrate's valence edge.", "work_of_separation_J_per_m2": "The energy to part the interface into two relaxed slabs, with the film still strained.", "shortest_distance_across_A": "The shortest distance between an atom of the substrate and one of the film.", "interface_dipole_eV": "How far joining raises the film's levels against the substrate's, from where a common vacuum level puts them."}, "search": ["the learned potential PET-MAD, with D3's dispersion, relaxed 64 placings of 2 pairs of endings, and has a work of separation of 3.33 J/m² for this one", "Ga₂AsP ends, before relaxing and in one cell of its face, in Ga₂AsP, Ga₂AsP at 2.0 Å", "Ti₂AlC ends, before relaxing and in one cell of its face, in Ti, C at 1.1 Å, Ti at 2.3 Å", "Ga₂AsP's indices are on its ordered cell's axes, and its (112) is the (110) face of its parent zincblende"], "other_endings": [], "bonding": "shortest distance across 2.41 Å (Ti–P, the film's atom first); contacts within 1.17 times their covalent radii and 0.7 Å of both atoms' shortest: Ti–P 6.9 per nm² at 2.41–2.76 Å, Ti–Ga 12.7 per nm² at 2.51–3.05 Å, Ti–As 6.9 per nm² at 2.57–2.79 Å", "structure": {"cell_A": [[0.0, 7.845, 0.0], [-11.065, 0.0, 0.0], [0.0, 0.0, 50.4]], "symbols": "Ga As P Ga Ga As P Ga Ga As P Ga Ga As P Ga Ga As P Ga Ga As P Ga Ga As P Ga Ga As P Ga Ga As P Ga Ga As P Ga Ga As P Ga Ga As P Ga Ga As P Ga Ga As P Ga Ga As P Ga Ga As P Ga Ga As P Ga Ga As P Ga Ga As P Ga Ga As P Ga Ga As P Ga Ga As P Ga Ga As P Ga Ga As P Ga Al Ti C Ti Al Ti C Ti Al Ti C Ti Al Ti C Ti Al Ti C Ti Al Ti C Ti Al Ti C Ti Al Ti C Ti Al Ti C Ti Al Ti C Ti Al Ti C Ti Al Ti C Ti Al Ti C Ti Al Ti C Ti Al Ti C Ti Al Ti C Ti Al Ti C Ti Al Ti C Ti Al Ti C Ti Al Ti C Ti Al Ti C Ti Al Ti C Ti", "substrate_atoms": 96, "positions_from_the_learned_potential_A": [[-3.71, 3.82, 8.17], [-2.58, 5.83, 7.49], [-2.62, 1.84, 7.61], [-3.8, 7.78, 8.2], [-1.37, 1.84, 9.63], [-5.54, 3.85, 9.72], [-5.54, 7.76, 9.76], [-1.41, 5.85, 9.67], [-4.12, 7.74, 11.68], [-2.74, 1.89, 11.67], [-2.75, 5.8, 11.67], [-4.15, 3.88, 11.73], [-1.38, 5.77, 13.61], [-5.53, 7.76, 13.65], [-5.53, 3.84, 13.65], [-1.38, 1.92, 13.68], [-4.15, 3.82, 15.57], [-2.77, 5.81, 15.61], [-2.77, 1.89, 15.61], [-4.15, 7.81, 15.64], [-1.38, 1.87, 17.53], [-5.53, 3.86, 17.57], [-5.53, 7.78, 17.57], [-1.38, 5.86, 17.6], [-4.15, 7.76, 19.49], [-2.77, 1.91, 19.53], [-2.77, 5.83, 19.53], [-4.15, 3.91, 19.56], [-1.38, 5.81, 21.46], [-5.53, 7.8, 21.49], [-5.53, 3.88, 21.49], [-1.38, 1.96, 21.52], [-4.15, 3.86, 23.42], [-2.77, 5.85, 23.45], [-2.77, 1.93, 23.45], [-4.15, 0.0, 23.49], [-1.38, 1.85, 25.33], [-5.54, 3.91, 25.45], [-5.58, 7.84, 25.4], [-1.3, 5.87, 25.38], [-4.22, 7.68, 27.31], [-2.79, 1.85, 27.27], [-2.72, 5.88, 27.24], [-4.03, 3.92, 27.35], [-1.79, 6.11, 29.34], [-5.54, 7.28, 29.41], [-4.55, 3.68, 29.62], [-1.64, 2.15, 29.35], [-9.24, 3.82, 8.17], [-8.11, 5.83, 7.49], [-8.15, 1.84, 7.61], [-9.33, 7.78, 8.2], [-6.9, 1.84, 9.63], [-0.01, 3.85, 9.72], [-0.0, 7.76, 9.76], [-6.94, 5.85, 9.67], [-9.65, 7.74, 11.68], [-8.27, 1.89, 11.67], [-8.28, 5.8, 11.67], [-9.68, 3.88, 11.73], [-6.92, 5.77, 13.61], [-11.07, 7.76, 13.65], [-0.0, 3.84, 13.65], [-6.92, 1.92, 13.68], [-9.68, 3.82, 15.57], [-8.3, 5.81, 15.61], [-8.3, 1.89, 15.61], [-9.68, 7.81, 15.64], [-6.92, 1.87, 17.53], [-0.0, 3.86, 17.57], [-11.07, 7.78, 17.57], [-6.92, 5.86, 17.6], [-9.68, 7.76, 19.49], [-8.3, 1.91, 19.53], [-8.3, 5.83, 19.53], [-9.68, 3.91, 19.56], [-6.92, 5.81, 21.46], [-11.07, 7.8, 21.49], [-0.0, 3.88, 21.49], [-6.92, 1.96, 21.52], [-9.68, 3.86, 23.42], [-8.3, 5.85, 23.45], [-8.3, 1.93, 23.45], [-9.68, 0.0, 23.49], [-6.95, 1.93, 25.4], [-11.06, 3.83, 25.44], [-11.04, 7.83, 25.41], [-6.91, 5.9, 25.41], [-9.68, 0.03, 27.34], [-8.19, 1.97, 27.52], [-8.44, 5.87, 27.22], [-9.72, 3.92, 27.46], [-7.75, 5.7, 29.38], [-11.03, 0.25, 29.41], [-10.95, 4.08, 29.5], [-6.58, 2.04, 29.43], [-10.41, 5.56, 42.91], [-9.07, 4.41, 40.67], [-10.75, 3.94, 39.5], [-10.42, 5.62, 38.34], [-9.08, 4.45, 36.08], [-10.41, 5.61, 33.84], [-10.75, 3.92, 32.71], [-9.1, 4.42, 31.48], [-8.4, 7.7, 42.91], [-7.06, 6.55, 40.67], [-8.74, 6.08, 39.5], [-8.41, 7.75, 38.34], [-7.07, 6.59, 36.08], [-8.39, 7.75, 33.84], [-8.72, 6.06, 32.7], [-7.04, 6.57, 31.59], [-9.4, 2.71, 42.91], [-8.07, 1.56, 40.67], [-9.75, 1.09, 39.5], [-9.41, 2.76, 38.34], [-8.08, 1.6, 36.08], [-9.42, 2.76, 33.82], [-9.76, 1.08, 32.68], [-8.08, 1.57, 31.59], [-5.38, 6.99, 42.91], [-4.04, 5.84, 40.67], [-5.72, 5.37, 39.5], [-5.39, 7.04, 38.34], [-4.05, 5.87, 36.08], [-5.36, 7.05, 33.8], [-5.7, 5.38, 32.63], [-4.04, 5.84, 31.38], [-6.39, 2.0, 42.91], [-5.05, 0.84, 40.67], [-6.73, 0.38, 39.5], [-6.39, 2.05, 38.34], [-5.06, 0.88, 36.08], [-6.39, 2.07, 33.84], [-6.72, 0.41, 32.68], [-5.08, 0.88, 31.49], [-7.39, 4.85, 42.91], [-6.06, 3.7, 40.67], [-7.73, 3.23, 39.5], [-7.4, 4.9, 38.34], [-6.07, 3.73, 36.08], [-7.39, 4.9, 33.83], [-7.76, 3.23, 32.68], [-6.1, 3.71, 31.5], [-2.36, 6.28, 42.91], [-1.03, 5.12, 40.67], [-2.71, 4.66, 39.5], [-2.37, 6.33, 38.34], [-1.04, 5.16, 36.08], [-2.38, 6.33, 33.78], [-2.72, 4.65, 32.62], [-1.0, 5.08, 31.57], [-3.37, 1.29, 42.91], [-2.03, 0.13, 40.67], [-3.71, 7.51, 39.5], [-3.38, 1.34, 38.34], [-2.04, 0.17, 36.08], [-3.37, 1.32, 33.79], [-3.7, 7.51, 32.58], [-1.98, 0.14, 31.46], [-4.38, 4.14, 42.91], [-3.04, 2.98, 40.67], [-4.72, 2.52, 39.5], [-4.38, 4.19, 38.34], [-3.05, 3.02, 36.08], [-4.39, 4.21, 33.8], [-4.73, 2.54, 32.68], [-3.07, 2.96, 31.53], [-0.35, 0.57, 42.91], [-10.08, 7.26, 40.67], [-0.69, 6.79, 39.5], [-0.36, 0.62, 38.34], [-10.09, 7.3, 36.08], [-0.37, 0.62, 33.82], [-0.67, 6.79, 32.65], [-10.03, 7.24, 31.55], [-1.36, 3.42, 42.91], [-0.02, 2.27, 40.67], [-1.7, 1.8, 39.5], [-1.36, 3.48, 38.34], [-0.03, 2.31, 36.08], [-1.38, 3.47, 33.82], [-1.68, 1.79, 32.67], [-0.03, 2.27, 31.46]], "relaxed_positions_A": [[-3.71, 3.82, 8.17], [-2.58, 5.83, 7.49], [-2.62, 1.84, 7.61], [-3.8, 7.78, 8.2], [-1.37, 1.84, 9.63], [-5.54, 3.85, 9.72], [-5.54, 7.76, 9.76], [-1.41, 5.85, 9.67], [-4.12, 7.74, 11.68], [-2.74, 1.89, 11.67], [-2.75, 5.8, 11.67], [-4.15, 3.88, 11.73], [-1.38, 5.77, 13.61], [-5.53, 7.76, 13.65], [-5.53, 3.84, 13.65], [-1.38, 1.92, 13.68], [-4.15, 3.82, 15.57], [-2.77, 5.81, 15.61], [-2.77, 1.89, 15.61], [-4.15, 7.81, 15.64], [-1.38, 1.87, 17.53], [-5.53, 3.86, 17.57], [-5.53, 7.78, 17.57], [-1.38, 5.86, 17.6], [-4.15, 7.76, 19.49], [-2.77, 1.91, 19.53], [-2.77, 5.83, 19.53], [-4.15, 3.91, 19.56], [-1.38, 5.81, 21.46], [-5.53, 7.8, 21.49], [-5.53, 3.88, 21.49], [-1.38, 1.96, 21.52], [-4.15, 3.86, 23.42], [-2.77, 5.85, 23.45], [-2.77, 1.93, 23.45], [-4.15, 0.0, 23.49], [-1.4, 1.85, 25.34], [-5.51, 3.91, 25.48], [-5.57, 7.83, 25.42], [-1.31, 5.92, 25.39], [-4.26, 7.63, 27.39], [-2.8, 1.78, 27.28], [-2.69, 5.86, 27.26], [-3.97, 3.89, 27.41], [-1.77, 6.04, 29.39], [-5.37, 7.01, 29.55], [-4.35, 3.77, 29.73], [-1.84, 1.87, 29.45], [-9.24, 3.82, 8.17], [-8.11, 5.83, 7.49], [-8.15, 1.84, 7.61], [-9.33, 7.78, 8.2], [-6.9, 1.84, 9.63], [-0.01, 3.85, 9.72], [-0.0, 7.76, 9.76], [-6.94, 5.85, 9.67], [-9.65, 7.74, 11.68], [-8.27, 1.89, 11.67], [-8.28, 5.8, 11.67], [-9.68, 3.88, 11.73], [-6.92, 5.77, 13.61], [-11.07, 7.76, 13.65], [0.0, 3.84, 13.65], [-6.92, 1.92, 13.68], [-9.68, 3.82, 15.57], [-8.3, 5.81, 15.61], [-8.3, 1.89, 15.61], [-9.68, 7.81, 15.64], [-6.92, 1.87, 17.53], [0.0, 3.86, 17.57], [-11.07, 7.78, 17.57], [-6.92, 5.86, 17.6], [-9.68, 7.76, 19.49], [-8.3, 1.91, 19.53], [-8.3, 5.83, 19.53], [-9.68, 3.91, 19.56], [-6.92, 5.81, 21.46], [-11.07, 7.8, 21.49], [0.0, 3.88, 21.49], [-6.92, 1.96, 21.52], [-9.68, 3.86, 23.42], [-8.3, 5.85, 23.45], [-8.3, 1.93, 23.45], [-9.68, 0.0, 23.49], [-6.93, 1.94, 25.4], [-11.11, 3.86, 25.4], [-11.03, 7.86, 25.4], [-6.9, 5.9, 25.43], [-9.7, 0.06, 27.37], [-8.23, 2.05, 27.45], [-8.44, 5.92, 27.22], [-9.75, 3.97, 27.4], [-7.77, 5.69, 29.39], [-10.99, 0.22, 29.47], [-10.56, 4.16, 29.63], [-7.06, 2.87, 29.45], [-10.19, 5.43, 42.95], [-8.85, 4.28, 40.71], [-10.53, 3.81, 39.54], [-10.2, 5.48, 38.38], [-8.86, 4.32, 36.12], [-10.19, 5.44, 33.85], [-10.53, 3.76, 32.71], [-8.84, 4.23, 31.53], [-8.18, 7.57, 42.95], [-6.84, 6.42, 40.71], [-8.52, 5.95, 39.54], [-8.19, 7.62, 38.38], [-6.85, 6.46, 36.12], [-8.18, 7.59, 33.86], [-8.5, 5.89, 32.73], [-6.82, 6.41, 31.61], [-9.18, 2.58, 42.95], [-7.85, 1.43, 40.71], [-9.53, 0.96, 39.54], [-9.19, 2.63, 38.38], [-7.86, 1.46, 36.12], [-9.21, 2.57, 33.84], [-9.53, 0.91, 32.64], [-7.82, 1.38, 31.57], [-5.16, 6.86, 42.95], [-3.82, 5.7, 40.71], [-5.5, 5.24, 39.54], [-5.17, 6.91, 38.38], [-3.83, 5.74, 36.12], [-5.14, 6.89, 33.85], [-5.49, 5.21, 32.69], [-3.83, 5.67, 31.46], [-6.17, 1.87, 42.95], [-4.83, 0.71, 40.71], [-6.51, 0.25, 39.54], [-6.17, 1.92, 38.38], [-4.84, 0.75, 36.12], [-6.17, 1.88, 33.88], [-6.48, 0.23, 32.7], [-4.8, 0.7, 31.52], [-7.17, 4.72, 42.95], [-5.84, 3.56, 40.71], [-7.52, 3.1, 39.54], [-7.18, 4.77, 38.38], [-5.85, 3.6, 36.12], [-7.18, 4.73, 33.87], [-7.53, 3.04, 32.74], [-5.85, 3.52, 31.6], [-2.14, 6.15, 42.95], [-0.81, 4.99, 40.71], [-2.49, 4.52, 39.54], [-2.15, 6.2, 38.38], [-0.82, 5.03, 36.12], [-2.16, 6.18, 33.83], [-2.5, 4.5, 32.68], [-0.81, 4.91, 31.56], [-3.15, 1.15, 42.95], [-1.81, -0.0, 40.71], [-3.49, 7.38, 39.54], [-3.16, 1.21, 38.38], [-1.82, 0.04, 36.12], [-3.15, 1.16, 33.85], [-3.48, 7.35, 32.63], [-1.79, -0.01, 31.52], [-4.16, 4.01, 42.95], [-2.82, 2.85, 40.71], [-4.5, 2.39, 39.54], [-4.16, 4.06, 38.38], [-2.83, 2.89, 36.12], [-4.16, 4.05, 33.87], [-4.5, 2.36, 32.74], [-2.88, 2.83, 31.58], [-0.13, 0.44, 42.95], [-9.86, 7.13, 40.71], [-0.47, 6.66, 39.54], [-0.14, 0.49, 38.38], [-9.87, 7.17, 36.12], [-0.13, 0.45, 33.82], [-0.45, 6.62, 32.65], [-9.81, 7.06, 31.53], [-1.14, 3.29, 42.95], [0.2, 2.14, 40.71], [-1.48, 1.67, 39.54], [-1.14, 3.35, 38.38], [0.19, 2.18, 36.12], [-1.14, 3.3, 33.85], [-1.46, 1.63, 32.69], [0.18, 2.13, 31.47]], "largest_force_eV_per_A": 0.065}, "notes_on_the_results": {"warnings": ["The joined cell has rearranged, moving an atom of P in Ga₂AsP by 1.3 Å, and another search could end elsewhere."]}, "run_times": ["structure search with the learned potential PET-MAD and D3 (184 atoms): 448 s on 16 vCPUs (AMD EPYC).", "r²SCAN+rVV10 potentials and edges of a bulk crystal in our DFT code (4 atoms): 7 s on 16 vCPUs (Intel Xeon).", "HSE06 band edges of a bulk crystal in our DFT code (4 atoms): 6 s on 16 vCPUs (AMD EPYC).", "r²SCAN+rVV10 relaxation of a slab in our DFT code, 4 runs (88 to 184 atoms): 99 to 3,634 s each on 16 vCPUs (Intel Xeon).", "r²SCAN+rVV10 single point of a slab in our DFT code (184 atoms): 294 s on 60 vCPUs (Intel Xeon).", "r²SCAN+rVV10 single point of a slab in our DFT code, 2 runs (88 to 96 atoms): 164 to 271 s each on 16 vCPUs (Intel Xeon)."]}